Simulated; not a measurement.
{"film": "amorphous In–Ga–Zn oxide (In:Ga:Zn = 1:2:1)", "defect": "one F in place of an O", "series": "F atoms in place of O in amorphous In–Ga–Zn oxide (In:Ga:Zn = 1:2:1), from site to site", "method": "Plane-wave PAW DFT in our DFT code, at the one k-point (¼, ¼, ¼) and at the film's own fixed lattice. r²SCAN found the structures, with the middle of a smooth cutoff at 330 eV in the searches and then at 540 eV. HSE06, DD-PBE0 and HISS are single points at those structures, at 510 eV. DD-PBE0 has 1/ε∞ = 0.287 of exact exchange, by the film's calculated ε∞, and HISS is a double range-separated hybrid. An even number of electrons was relaxed without spin, and then tested for a lower magnetic state in r²SCAN, but not in the hybrids. \"HSE06, relaxed\" is no single point, but has each structure converged again in HSE06. At each charge DFT relaxed starting structures about the site. Where a first round of those gave a form of the wanted sort, with an even number of electrons, a learned potential proposed more. The lowest form of that sort was taken, which needn't be the lowest in the cell. Where hops were searched, it then settled, step by step, into any lower minimum that it reaches with its charge kept, either over less than 0.2 eV or, if that minimum is no hop away, by a way no higher than its lowest hop. The film wasn't annealed about it. At +1 it's the ion F⁻ at the chosen O's site, or within 2.5 Å of it. At −1, r²SCAN searched for a form that traps two further electrons on metals, of which one lies within 4.2 Å of that site or of the ion. Where there is none, or the level (+1/−1) lies over the conduction edge, it's a shallow donor as far as this search shows, and any such trap is at most metastable. Its starts had the ion at or beside its site, so that form and level are for an ion that has had no time to diffuse away. Parting into a neutral vacancy and a distant ion is often lower, and is estimated apart, where both were calculated. That adds the vacancy's formation energy to that of the added ion that is its cell's lowest in r²SCAN, with no interaction or barrier. Charge 0 wasn't searched, since all three traps of one electron that we tested gave it to the band in a larger cell. A hop moves the defect by over 1.5 Å, or changes which anions are bonded to each other. It keeps its charge all the way, and in r²SCAN has a barrier back of at least 0.15 eV. Ways on which the charge leaves for a band weren't aimed at, and don't count. A move of under 2.5 Å counts only if the ion both loses a metal and gains one. Changing places with an O was hardly searched. A hop may only cross the void that it's in, and leaving that can take several times as much, so the lowest doesn't show how mobile it is. Its hops were aimed at places between the film's atoms. Most leave its own site vacant, though an O may move in. Those by way of a second vacancy, which may be far lower, weren't searched. A hop's barrier is r²SCAN's highest saddle over the start, with no zero-point energy or correction for images. Where it has several, those within 0.1 eV of that one were tested too, and some lower ones, as where its prefactor is large. Its rate adds the waiting time over any of them that lengthens the wait by a quarter or more in some method. An untested one may still be the slowest. A rate is along that one way, and counts no time in any minimum but the start. A hop's end may fall further. A single hop may be undone, so these aren't the activation energies of diffusion. Climbing-image nudged elastic bands (NEBs) ran towards the likeliest neighbouring minima. A saddle was sought at each hump, and any that converged was relaxed down both sides, until saddles, or NEBs with no hump, joined the two ends, or a few rounds had run. The lowest hops found are given, with each sort of end in turn. Rates are from harmonic transition-state theory with quantum modes and no thermal expansion, times Skodje and Truhlar's tunnelling factor for a parabolic barrier. A prefactor is one saddle's rate divided by exp(−barrier/kT), so it includes the zero-point energy, which the barrier leaves out. Every method's rate has r²SCAN's prefactor, in which any other mode within 15 cm⁻¹ of zero counts as 15. The modes are the whole cell's, at the lower cutoff. Structures and charges are r²SCAN's. A way that was still unjoined after a few rounds of NEBs was dropped, unless those put it under every joined hop, in which case more were run. In, Ga and Zn count as bonded to O, F or N within 2.65, 2.35 and 2.5 Å, and to Cl within 0.35 more. Two anions are bonded within 2.1 Å, or 2.3 with Cl. A metal's count of O leaves out an added O₂. Its bond to O is broken or made if it passes that length by 0.15 Å on both sides.", "film's_making": "The film is modelled by 8 cubic, periodic and stoichiometric cells of 171 atoms, with no surface and no hydrogen of their own. A learned potential cooled each from a melt, at 10 K/ps from 1,900 to 700 K, at no pressure. r²SCAN relaxed the cells to zero pressure, though a cube keeps a shear stress of about 1 GPa, and aged them: it put a vacancy (neutral, and +2) or a proton at each O, or a hydride beside each metal atom, relaxed, undid that and relaxed again, and kept any form that was over 0.04 eV lower with no O–O or metal–metal bond. A wider search can still find lower ones. A sputtered or ALD film isn't made so, and its structure may differ.", "known_errors": "At 14 sites of seven such defects in two compositions, r²SCAN's search was repeated with about twice the starts and paths. Two, of F and Cl in an O's place, found lower starts and hadn't ended. Of the others' 14 lowest barriers, eight stayed within 0.05 eV, and six fell, by 3 to 23%, so a lower hop is often missed. Converged again in cells four times as large, in r²SCAN at the lower cutoff, 13 barriers moved by 0.06 eV (root mean square; 4% of their mean), and one of them by about 20%. Another, which moves 26 atoms, didn't converge there. At the same structures, 94 r²SCAN barriers, none of them O₂'s, differed in VASP by 0.05 eV (root mean square; 4% of their mean), and the oxide ion's by 9%. Against the RPA at the same structures, 131 barriers of F, Cl, N₂ and the oxide ion differed by 8% in r²SCAN, 4% in HSE06, 5% in DD-PBE0 and 14% in HISS (root mean squares, over their mean of 1.3 eV). These defects' prefactors weren't tested, and nor was the harmonic approximation.", "lab_check": "We know of no measured barrier or rate that is surely this defect's, so these values are unchecked.", "cell": {"atoms": "In18 Ga36 Zn18 O99", "side_Å": 12.88, "film's_density_g/cm³": 5.66}, "site": "cell 2, site 98 (InGaZn), an O that was chosen at random, apart from its cell's others", "charges": [{"charge": "+1", "start": {"it_is": "a fluoride ion", "its_anions": [{"atom": "F", "its_metals_(and_how_many_O_each_has)": "Ga at 1.88 Å (3 O), In at 2.12 Å (4 O)", "Bader_charge_e": -0.77}]}, "search": "18 relaxations at neighbouring places, 12 NEBs and 15 saddles, some of which may be the same", "hops": [{"hop": "F moves to another place", "its_move_Å": 3.47, "its_metals": {"kept": "Ga", "lost": "In", "gained": "GaZn"}, "from_its_site_at_the_start_and_the_end_Å": [0.6, 3.8], "an_O_ends_within_1_Å_of_where_it_was": false, "saddles_on_the_way": 1, "film's_change": {"furthest_move": "F by 3.47 Å", "move_over_0.5_Å": "1 F, 1 O, 1 Zn and 1 Ga", "bonds_broken": "2 Zn–O", "bonds_made": "2 Ga–O and 1 Zn–O"}, "saddle": {"its_unstable_mode_moves_most": "F", "its_anions": [{"atom": "F", "its_metals_(and_how_many_O_each_has)": "Ga at 1.88 Å (4 O), Ga at 2.21 Å (4 O)", "Bader_charge_e": -0.79}], "atoms_within_3.5_Å_of_the_moving_F_xyz": "F 0.00 0.00 0.00; Ga 0.02 -0.58 -1.79; Ga -0.13 -0.51 2.15; O -0.72 1.22 -1.94; O 1.50 -1.12 1.55; O -0.67 1.26 2.06; Zn 0.15 2.47 0.47; O 0.71 -2.27 -1.17; O -1.13 -1.98 1.59; Zn -1.04 -2.74 -0.12; O -1.90 -1.17 -2.00; Ga 1.92 -2.56 0.44; Ga -2.43 0.60 -2.16; O 1.40 2.90 -1.00", "imaginary_wavenumber_cm⁻¹": 74}, "end": {"it_is": "a fluoride ion", "its_anions": [{"atom": "F", "its_metals_(and_how_many_O_each_has)": "Ga at 1.98 Å (4 O), Zn at 2.19 Å (4 O), Ga at 2.19 Å (4 O)", "Bader_charge_e": -0.8}]}, "end_over_the_start_eV": {"r²SCAN": 1.51, "HSE06": 1.59, "DD-PBE0": 1.64, "HISS": 1.78, "HSE06, relaxed": 1.57}, "barrier_eV": {"r²SCAN": 1.68, "HSE06": 1.79, "DD-PBE0": 1.84, "HISS": 2.0, "HSE06, relaxed": 1.78}, "barrier's_range_across_methods": {"eV": 0.32, "percent_of_their_mean": 17}, "zero-point_change_eV": -0.08, "rates": {"100 °C": {"prefactor_THz": 4100.0, "log10_of_the_rate_per_second": {"r²SCAN": -7.1, "HSE06": -8.6, "DD-PBE0": -9.3, "HISS": -11.4, "HSE06, relaxed": -8.5}, "range_in_decades": 4.3}, "250 °C": {"prefactor_THz": 3200.0, "log10_of_the_rate_per_second": {"r²SCAN": -0.7, "HSE06": -1.8, "DD-PBE0": -2.2, "HISS": -3.8, "HSE06, relaxed": -1.7}, "range_in_decades": 3.0}, "400 °C": {"prefactor_THz": 2900.0, "log10_of_the_rate_per_second": {"r²SCAN": 2.9, "HSE06": 2.0, "DD-PBE0": 1.7, "HISS": 0.5, "HSE06, relaxed": 2.1}, "range_in_decades": 2.4}}, "notes": ["Its prefactor is unusually large, as the modes are much softer at the saddle. The harmonic rate may be too high."]}], "barriers_of_the_other_hops_that_were_found,_in_r²SCAN_at_the_lower_cutoff_eV": [1.86, 2.3, 2.69, 2.81, 2.82], "notes": ["r²SCAN's search also met a minimum 0.12 eV under the start, with the defect 3.4 Å away and 6 of the atoms moved by over 0.5 Å."]}], "note_on_the_runs": "A run of rough relaxations has up to four, with the time of all and the steps of the longest.", "run_times": ["rough r²SCAN relaxations of a search, in our DFT code, 5 runs (171 atoms): 446 to 1,494 s each on 4 vCPUs (AMD EPYC, AMD EPYC 9755).", "rough r²SCAN bands, with their saddles and descents, in our DFT code, 12 runs (171 atoms): 230 to 6,757 s each on 4 vCPUs (AMD EPYC, AMD EPYC 9755, Intel Xeon).", "r²SCAN saddle search and single point, in our DFT code (171 atoms): 417 s on 8 vCPUs (AMD EPYC 9755).", "single points in HSE06, DD-PBE0, HISS, with the search for lower states, in our DFT code, 2 runs (171 atoms): 40 to 61 s each on one H100.", "HSE06 saddle search and single point, in our DFT code (171 atoms): 36 s on one H100.", "r²SCAN relaxation and single point, in our DFT code (171 atoms): 283 s on 8 vCPUs (AMD EPYC 9755).", "HSE06 relaxation and single point, in our DFT code (171 atoms): 23 s on one H100.", "the whole cell's rough r²SCAN force constants, by finite differences, in our DFT code, 2 runs (171 atoms): 206 to 208 s each on one H100."]}